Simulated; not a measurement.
{"formula": "Y3AuIn3", "space_group": "C2/m", "property": "orbital make-up of the electronic states", "method": {"name": "r²SCAN, with Löwdin's projections of the states", "program": "our DFT code", "known_error": "In our tests on 61 crystals, our DFT code and VASP agreed within 0.05 eV on a centre and 1 point on a share nine times in ten, but another choice of orbitals often changes a share by 10 to 60% of itself, and typically moves a centre by 0.1 eV, or by 0.3 for an early metal's d and 0.7 for a metal's p."}, "notes": ["Our DFT code projects the states on free atoms' orbitals, made orthogonal by Löwdin's method, and our own script averages over energy, so counts and shares are approximate.", "A shell's centre is the mean energy of the middle 80% of its filled states, over all its element's atoms, and its marks are the means around their 10% and 90% points. Its count includes its share of the bonds, so a formally empty shell has one too.", "Energies are from the Fermi level, and states are counted down to −12 eV, or −17 for Y 4d, In 5s and In 5p. A shell may have gaps between its marks, so its centre is a mean and needn't be a level. Weight in a distant band can pull a mark far out, and the centre too.", "Densities of states are of both spins, and are converged to about 5%, except beside narrow peaks and in dips. Those at the Fermi level are averaged over about 0.1 eV, so beside a steep edge they take in its tail.", "The rest of the states lies in shells that aren't named, such as most elements' outer s, or in no orbital, as between the atoms. Most metals' empty p shells aren't projected on, so their neighbours' counts and shares take in part of that weight.", "The d shell of Y is wide enough to take in part of the neighbours' states, so its weight in the filled states and at the Fermi level can be too high.", "These states are calculated without spin–orbit coupling, which would split Au 5d and In 5p."], "structure": {"cell": {"a": 11.149, "b": 4.585, "c": 15.104, "beta": 108.99}, "sites": [["Y", "4i", 0.029, 0, 0.3798], ["Y", "4i", 0.1015, 0, 0.9233], ["Y", "4i", 0.2327, 0, 0.2328], ["Au", "4i", 0.2554, 0, 0.6213], ["In", "4i", 0.3597, 0, 0.4637], ["In", "4i", 0.3823, 0, 0.9239], ["In", "4i", 0.4842, 0, 0.7702]], "relaxed_in": "r²SCAN", "starting_structure": "a guess, made by putting other elements into a known structure and scaling its cell"}, "values": {"filled_shells": {"Y 4d": {"electrons_per_atom": 1.9, "centre_eV": -1.84, "lower_mark_eV": -5.7, "upper_mark_eV": -0.3}, "Au 5d": {"electrons_per_atom": 9.5, "centre_eV": -5.01, "lower_mark_eV": -5.7, "upper_mark_eV": -4.2}, "In 5s": {"electrons_per_atom": 1.2, "centre_eV": -5.8, "lower_mark_eV": -7.8, "upper_mark_eV": -2.4}, "In 5p": {"electrons_per_atom": 2.5, "centre_eV": -2.1, "lower_mark_eV": -5.7, "upper_mark_eV": -0.6}}, "states_at_the_fermi_level_per_eV_per_atom": 0.48, "mean_states_per_eV_per_atom_in_ranges_from_the_fermi_level": {"−1.5 to 0 eV": 0.72, "−0.3 to 0 eV": 0.43, "0 to 0.3 eV": 0.74, "0 to 1.5 eV": 0.58}, "shares_at_the_fermi_level_percent": {"Y 4d": 67, "In 5p": 23, "Au 5d": 2, "In 5s": 2, "the rest": 6}, "states_at_the_fermi_level_per_eV_per_atom_of_its_element": {"Y 4d": 0.74, "Au 5d": 0.077, "In 5s": 0.018, "In 5p": 0.26}}, "ground_state": {"method": "r²SCAN", "program": "our DFT code", "energy_above_hull_meV_per_atom": 43, "magnetic_order": "none"}, "notes_on_the_results": {"notes": ["Within 1.5 eV of the Fermi level the density of states, per eV and atom and averaged over about 0.1 eV, is highest (1.11) at −0.70 eV. It stays above half of that from −1.58 to −0.43 eV, which reaches beyond those 1.5 eV. Within 1.5 eV of the Fermi level it is lowest (0.41) at +1.35 eV."]}, "run_times": {"this_property": ["Our DFT code, r²SCAN single point with density of states (14 atoms, 9×9×9 k-mesh, 16×16×16 k-mesh for the density of states): 5.0 min on 16 vCPUs (Intel Xeon)."]}}